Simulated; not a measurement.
{"material": "Fm-3m Cu(110) on Fm-3m HfO₂(110)", "family": "metals on semiconductors and insulators", "design": {"substrate": "HfO2 Fm-3m", "film": "Cu", "fit": 1}, "method": "One abrupt interface between two stoichiometric slabs in vacuum, at 0 K, with the film strained to the substrate. Indices are on the axes of each space group's standard setting. Each crystal was relaxed beforehand in r²SCAN+rVV10 in VASP. The learned potential PET-MAD ranked its faces and endings, and with D3 chose the arrangement, and but for magnetic metals and some other magnets set the film's thinning and inner displacements and each slab's far face, which DFT holds as they are. r²SCAN+rVV10 in our DFT code (PAW, 480 eV, dipole correction) relaxed up to 6 Å on each side of the interface, and the same atoms of each slab alone, for up to three pairs of endings. The values are those of the pair with the highest work of separation less the cost of its two cuts, which is the potential's less what the bare slabs gain in DFT. Band edges are those of the unstrained bulk crystals in HSE06, plus any spin–orbit shift from r²SCAN in VASP, lined up by the atoms' potentials in each slab's middle, and followed to the interface along any field there.", "check_against_measurements": {"summary": "The barriers were compared with published measurements on 249 pairs, whatever face was measured and with a pair's two barriers related by its measured gap, and were 0.45 eV off for electrons and 0.53 for holes (root mean square), with the largest misses on wide gaps. Their differences between two substrates under one metal beat predicting none, though for electrons only narrowly without the gaps of over 5 eV, but those between two metals on one substrate didn't: they were 0.44 eV off against 0.38, though 70% of those measured at 0.2 eV or more had the right sign. The works were compared with those of 62 pairs, mostly from liquid drops on ceramics or glass and then raised by 28% (the median by which the solid metals' calculated surface energies exceed their liquids' measured surface tensions), and were 0.76 J/m² too high on average, most of all on nitrides, SiC and diamond, and their differences were worse than predicting none (1.04 against 0.54 J/m²). The dipole is unchecked. Where two metals' barriers were calculated to differ by 0.65 eV or more, the measured difference was typically a third of that, so a ranking of metals is the calculation's, and may not hold in real contacts. The 25 electron barriers that were calculated at 0.6 eV or less, with 1.5 eV or more for holes, were 0.5 eV too low on average. About a fifth of the library was added after this comparison: most of its magnets, ordered alloys and semimetals, every crystal of over 24 atoms, and those with Pr, Nd or a noble gas. Eleven electron barriers with those metals, seven of them Cr's, were then 0.77 eV off, or 0.43 without Cr on BN, which was 2.2 eV too low. Three more were stopped unfinished.", "properties": {"electron barrier": {"bar": "missed, with an error in a change of substrate of 0.63 eV, against a bar of 0.40 and 1.31 for predicting no change", "least_change_taken_as_resolved": "0.65 eV"}, "hole barrier": {"bar": "missed, with an error in a change of substrate of 0.80 eV, against a bar of 0.40 and 1.71 for predicting no change", "least_change_taken_as_resolved": "0.8 eV"}}, "failed": {"a barrier's change between two metals on one substrate": "an error of 0.44 eV, against a bar of 0.40 and 0.38 for predicting no change", "work of separation": "an error in a change of 1.04 J/m², against a bar of 0.45 and 0.54 for predicting no change"}}, "known_limit": "Against measurements of liquid metals on crystals with a gap, this method's works of separation did worse than predicting no change. They are those of ideal, clean faces, and can be many times the measured ones, above all on diamond, SiC and nitrides. Our DFT code often warns that a k-mesh, which is shifted off Γ, lacks the crystal's symmetry. For 107 bulk crystals with that warning, the HSE06 gaps were within 0.1 eV of VASP's. Its effect on the slabs is untested.", "warnings": ["Nothing tests how far the two crystals would react in time, or whether this interface could be grown. Other faces, endings or oxygen contents can give very different values."], "substrate": {"formula": "HfO2", "space_group": "Fm-3m", "lattice_lengths_A": [5.038, 5.038, 5.038], "face": "(110)", "cells_in_the_ending": 1, "outer_planes_before_relaxing": "HfO₂, HfO₂ at 1.8 Å", "on_the_relaxed_bare_face": "each element's outermost atom lies at a depth of 0.0 Å for O and 0.3 Å for Hf", "hse06_gap_eV": 5.43, "r2scan_rvv10_gap_without_spin_orbit_coupling_eV": 4.29, "spin_orbit_coupling_included": true, "bare_ionisation_energy_eV": 6.6, "bare_electron_affinity_eV": 1.17}, "film": {"formula": "Cu", "space_group": "Fm-3m", "lattice_lengths_A": [3.569, 3.569, 3.569], "face": "(110)", "cells_in_the_ending": 1, "outer_planes_before_relaxing": "Cu, Cu at 1.3 Å, Cu at 2.5 Å", "note": "The lattice lengths are the unstrained crystal's, and the bare levels the strained film's.", "bare_work_function_eV": 4.56}, "fit": "2 cells of Cu(110) on 1 of HfO₂(110), with [001] along [1-10], in 17.9 Å² and 53 atoms; the film is strained by −0.2% and −0.2% in the plane and +0.4% along its normal", "values": {"electron_barrier_eV": 1.71, "hole_barrier_eV": 3.72, "work_of_separation_J_per_m2": 1.9, "shortest_distance_across_A": 1.98, "interface_dipole_eV": 1.68}, "standard_errors": {}, "definitions": {"electron_barrier_eV": "The substrate's conduction edge less the Fermi level.", "hole_barrier_eV": "The Fermi level less the substrate's valence edge.", "work_of_separation_J_per_m2": "The energy to part the interface into two relaxed slabs, with the film still strained.", "shortest_distance_across_A": "The shortest distance between an atom of the substrate and one of the film.", "interface_dipole_eV": "How far joining raises the film's levels against the substrate's, from where a common vacuum level puts them."}, "search": ["the learned potential PET-MAD, with D3's dispersion, relaxed 32 placings, and has a work of separation of 2.17 J/m² for this one", "HfO₂ ends, before relaxing and in one cell of its face, in HfO₂, HfO₂ at 1.8 Å"], "other_endings": [], "bonding": "shortest distance across 1.98 Å (Cu–O, the film's atom first); contacts within 1.17 times their covalent radii and 0.7 Å of both atoms' shortest: Cu–O 11.1 per nm² at 1.98–2.00 Å, Cu–Hf 5.6 per nm² at 3.22 Å", "structure": {"cell_A": [[3.562, 0.0, 0.0], [0.0, 5.038, 0.0], [0.0, 0.0, 44.8]], "symbols": "Hf O O Hf O O Hf O O Hf O O Hf O O Hf O O Hf O O Hf O O Hf O O Hf O O Hf O O Cu Cu Cu Cu Cu Cu Cu Cu Cu Cu Cu Cu Cu Cu Cu Cu Cu Cu Cu Cu", "substrate_atoms": 33, "positions_from_the_learned_potential_A": [[0.0, 5.03, 7.18], [1.78, 1.21, 6.92], [1.78, 3.82, 6.92], [1.78, 2.52, 8.57], [0.0, 3.76, 8.74], [0.0, 1.26, 8.75], [3.56, 0.0, 10.6], [1.78, 1.26, 10.53], [1.78, 3.78, 10.53], [1.78, 2.52, 12.31], [0.0, 3.78, 12.31], [3.56, 1.26, 12.31], [0.0, 0.0, 14.09], [1.78, 1.26, 14.09], [1.78, 3.78, 14.09], [1.78, 2.52, 15.87], [0.0, 3.78, 15.87], [0.0, 1.26, 15.87], [0.0, 0.0, 17.65], [1.78, 1.26, 17.65], [1.78, 3.78, 17.65], [1.78, 2.52, 19.44], [0.0, 3.78, 19.44], [0.0, 1.26, 19.44], [0.0, 0.02, 21.15], [1.78, 1.37, 21.24], [1.78, 3.88, 21.25], [1.78, 2.5, 23.06], [0.0, 3.69, 23.04], [3.56, 1.18, 23.0], [3.56, 5.02, 24.65], [1.78, 1.27, 24.81], [1.78, 3.85, 24.82], [3.56, 0.06, 37.88], [1.78, 3.84, 36.74], [3.56, 0.06, 35.44], [1.78, 3.84, 34.21], [3.56, 0.06, 32.97], [1.78, 3.84, 31.71], [3.56, 0.05, 30.47], [1.78, 3.83, 29.21], [3.56, 0.05, 27.93], [1.78, 3.8, 26.8], [3.56, 2.58, 37.88], [1.78, 1.32, 36.74], [3.56, 2.58, 35.44], [1.78, 1.32, 34.21], [3.56, 2.58, 32.97], [1.78, 1.31, 31.71], [3.56, 2.57, 30.49], [1.78, 1.3, 29.2], [3.56, 2.57, 28.0], [1.78, 1.33, 26.78]], "relaxed_positions_A": [[0.0, 5.03, 7.18], [1.78, 1.21, 6.92], [1.78, 3.82, 6.92], [1.78, 2.52, 8.57], [0.0, 3.76, 8.74], [0.0, 1.26, 8.75], [3.56, 0.0, 10.6], [1.78, 1.26, 10.53], [1.78, 3.78, 10.53], [1.78, 2.52, 12.31], [0.0, 3.78, 12.31], [3.56, 1.26, 12.31], [0.0, 0.0, 14.09], [1.78, 1.26, 14.09], [1.78, 3.78, 14.09], [1.78, 2.52, 15.87], [0.0, 3.78, 15.87], [0.0, 1.26, 15.87], [0.0, 0.0, 17.65], [1.78, 1.26, 17.65], [1.78, 3.78, 17.65], [1.78, 2.52, 19.44], [0.0, 3.78, 19.44], [0.0, 1.26, 19.44], [0.0, 0.02, 21.19], [1.78, 1.41, 21.24], [1.78, 3.93, 21.22], [1.78, 2.49, 23.1], [-0.0, 3.67, 23.02], [3.56, 1.16, 23.01], [3.56, 5.01, 24.68], [1.78, 1.27, 24.8], [1.78, 3.84, 24.8], [3.56, 0.04, 37.9], [1.78, 3.82, 36.76], [3.56, 0.05, 35.46], [1.78, 3.83, 34.22], [3.56, 0.05, 32.98], [1.78, 3.82, 31.72], [3.56, 0.04, 30.47], [1.78, 3.82, 29.22], [3.56, 0.04, 27.9], [1.78, 3.79, 26.79], [3.56, 2.56, 37.9], [1.78, 1.3, 36.76], [3.56, 2.57, 35.46], [1.78, 1.31, 34.22], [3.56, 2.57, 32.98], [1.78, 1.3, 31.72], [3.56, 2.56, 30.49], [1.78, 1.3, 29.21], [3.56, 2.56, 27.97], [1.78, 1.32, 26.78]], "largest_force_eV_per_A": 0.049}, "run_times": ["structure search with the learned potential PET-MAD and D3 (53 atoms): 164 s on 16 vCPUs (AMD EPYC).", "r²SCAN+rVV10 potentials and edges of a bulk crystal in our DFT code (3 atoms): 7 s on 16 vCPUs (Intel Xeon).", "HSE06 band edges of a bulk crystal in our DFT code (3 atoms): 8 s on 16 vCPUs (Intel Xeon).", "r²SCAN+rVV10 relaxation of a slab in our DFT code, 3 runs (20 to 53 atoms): 43 to 316 s each on 16 vCPUs (AMD EPYC, Intel Xeon).", "r²SCAN+rVV10 single point of a slab in our DFT code, 3 runs (20 to 53 atoms): 31 to 121 s each on 16 vCPUs (AMD EPYC, Intel Xeon)."]}